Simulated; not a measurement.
{"material": "Fm-3m VN(100) on P-6m2 InSe(0001)", "family": "metals on semiconductors and insulators", "design": {"substrate": "InSe P-6m2", "film": "VN", "fit": 1}, "method": "One abrupt interface between two stoichiometric slabs in vacuum, at 0 K, with the film strained to the substrate. Indices are on the axes of each space group's standard setting. Each crystal was relaxed beforehand in r²SCAN+rVV10 in VASP. The learned potential PET-MAD ranked its faces and endings, and with D3 chose the arrangement, and but for magnetic metals and some other magnets set the film's thinning and inner displacements and each slab's far face, which DFT holds as they are. r²SCAN+rVV10 in our DFT code (PAW, 480 eV, dipole correction) relaxed up to 6 Å on each side of the interface, and the same atoms of each slab alone, for up to three pairs of endings. The values are those of the pair with the highest work of separation less the cost of its two cuts, which is the potential's less what the bare slabs gain in DFT. Band edges are those of the unstrained bulk crystals in HSE06, plus any spin–orbit shift from r²SCAN in VASP, lined up by the atoms' potentials in each slab's middle, and followed to the interface along any field there.", "check_against_measurements": {"summary": "The barriers were compared with published measurements on 249 pairs, whatever face was measured and with a pair's two barriers related by its measured gap, and were 0.45 eV off for electrons and 0.53 for holes (root mean square), with the largest misses on wide gaps. Their differences between two substrates under one metal beat predicting none, though for electrons only narrowly without the gaps of over 5 eV, but those between two metals on one substrate didn't: they were 0.44 eV off against 0.38, though 70% of those measured at 0.2 eV or more had the right sign. The works were compared with those of 62 pairs, mostly from liquid drops on ceramics or glass and then raised by 28% (the median by which the solid metals' calculated surface energies exceed their liquids' measured surface tensions), and were 0.76 J/m² too high on average, most of all on nitrides, SiC and diamond, and their differences were worse than predicting none (1.04 against 0.54 J/m²). The dipole is unchecked. Where two metals' barriers were calculated to differ by 0.65 eV or more, the measured difference was typically a third of that, so a ranking of metals is the calculation's, and may not hold in real contacts. The 25 electron barriers that were calculated at 0.6 eV or less, with 1.5 eV or more for holes, were 0.5 eV too low on average. About a fifth of the library was added after this comparison: most of its magnets, ordered alloys and semimetals, every crystal of over 24 atoms, and those with Pr, Nd or a noble gas. Eleven electron barriers with those metals, seven of them Cr's, were then 0.77 eV off, or 0.43 without Cr on BN, which was 2.2 eV too low. Three more were stopped unfinished.", "properties": {"electron barrier": {"bar": "missed, with an error in a change of substrate of 0.63 eV, against a bar of 0.40 and 1.31 for predicting no change", "least_change_taken_as_resolved": "0.65 eV"}, "hole barrier": {"bar": "missed, with an error in a change of substrate of 0.80 eV, against a bar of 0.40 and 1.71 for predicting no change", "least_change_taken_as_resolved": "0.8 eV"}}, "failed": {"a barrier's change between two metals on one substrate": "an error of 0.44 eV, against a bar of 0.40 and 0.38 for predicting no change", "work of separation": "an error in a change of 1.04 J/m², against a bar of 0.45 and 0.54 for predicting no change"}}, "known_limit": "Against measurements of liquid metals on crystals with a gap, this method's works of separation did worse than predicting no change. They are those of ideal, clean faces, and can be many times the measured ones, above all on diamond, SiC and nitrides.", "warnings": ["VN is taken to have no magnetic order, and so has no spin here, whether or not r²SCAN would give it a moment.", "Nothing tests how far the two crystals would react in time, or whether this interface could be grown. Other faces, endings or oxygen contents can give very different values."], "caution": "Some of these results are doubtful; see the notes after them.", "substrate": {"formula": "InSe", "space_group": "P-6m2", "lattice_lengths_A": [4.026, 4.026, 16.891], "face": "(0001)", "cells_in_the_ending": 1, "outer_planes_before_relaxing": "Se, In at 1.3 Å", "on_the_relaxed_bare_face": "each element's outermost atom lies at a depth of 0.0 Å for Se and 1.3 Å for In", "hse06_gap_eV": 1.1, "r2scan_rvv10_gap_without_spin_orbit_coupling_eV": 0.79, "spin_orbit_coupling_included": true, "bare_ionisation_energy_eV": 5.66, "bare_electron_affinity_eV": 4.56}, "film": {"formula": "VN", "space_group": "Fm-3m", "lattice_lengths_A": [4.099, 4.099, 4.099], "face": "(100)", "cells_in_the_ending": 1, "outer_planes_before_relaxing": "VN, VN at 2.0 Å", "on_the_relaxed_bare_face": "each element's outermost atom lies at a depth of 0.0 Å for N and 0.3 Å for V", "note": "The lattice lengths are the unstrained crystal's, and the bare levels the strained film's.", "bare_work_function_eV": 3.73}, "fit": "5 cells of VN(100) on 3 of InSe(0001), with [001] along [11-20], in 42.1 Å² and 108 atoms; the film is strained by +2.1% and −1.8% in the plane and +0.2% along its normal", "values": {"electron_barrier_eV": -0.36, "hole_barrier_eV": 1.46, "work_of_separation_J_per_m2": 0.43, "shortest_distance_across_A": 2.96, "interface_dipole_eV": -0.47}, "standard_errors": {"electron_barrier_eV": 0.36, "hole_barrier_eV": 0.36, "interface_dipole_eV": 0.36}, "definitions": {"electron_barrier_eV": "The substrate's conduction edge less the Fermi level.", "hole_barrier_eV": "The Fermi level less the substrate's valence edge.", "work_of_separation_J_per_m2": "The energy to part the interface into two relaxed slabs, with the film still strained.", "shortest_distance_across_A": "The shortest distance between an atom of the substrate and one of the film.", "interface_dipole_eV": "How far joining raises the film's levels against the substrate's, from where a common vacuum level puts them.", "standard_errors": "Rough allowances for tied endings, a field in a slab, charge in r²SCAN's bands or a semimetal's gap on the k-mesh. They aren't statistical, and leave out the method's own error."}, "search": ["the learned potential PET-MAD, with D3's dispersion, relaxed 32 placings, and has a work of separation of 0.71 J/m² for this one", "InSe ends, before relaxing and in one cell of its face, in Se, In at 1.3 Å", "VN ends, before relaxing and in one cell of its face, in VN, VN at 2.0 Å"], "other_endings": [], "bonding": "shortest distance across 2.96 Å (V–Se, the film's atom first); contacts within 1.17 times their covalent radii and 0.7 Å of both atoms' shortest: V–Se 4.7 per nm² at 2.96–2.98 Å", "structure": {"cell_A": [[4.026, 0.0, 0.0], [-2.013, 10.46, 0.0], [0.0, 0.0, 57.6]], "symbols": "Se In In Se Se In In Se Se In In Se Se In In Se Se In In Se Se In In Se Se In In Se Se In In Se Se In In Se Se In In Se Se In In Se Se In In Se V N V N V N V N V N V N V N V N V N V N V N V N V N V N V N V N V N V N V N V N V N V N V N V N V N V N V N V N V N V N", "substrate_atoms": 48, "positions_from_the_learned_potential_A": [[0.0, 0.01, 6.86], [0.0, 2.33, 8.13], [0.0, 2.32, 10.92], [0.0, 0.0, 12.19], [2.01, 1.16, 15.31], [0.0, 0.0, 16.58], [0.0, 0.0, 19.37], [2.01, 1.16, 20.63], [0.0, 0.0, 23.76], [0.0, 2.32, 25.02], [0.0, 2.32, 27.81], [0.0, 0.0, 29.08], [2.01, 1.16, 32.2], [4.02, 0.0, 33.45], [-1.99, 10.44, 36.26], [2.04, 1.07, 37.61], [2.02, 3.49, 6.86], [2.02, 5.82, 8.13], [2.01, 5.81, 10.92], [2.01, 3.49, 12.19], [0.0, 4.65, 15.31], [2.01, 3.49, 16.58], [2.01, 3.49, 19.37], [0.0, 4.65, 20.63], [2.01, 3.49, 23.76], [2.01, 5.81, 25.02], [2.01, 5.81, 27.81], [2.01, 3.49, 29.08], [0.0, 4.65, 32.2], [2.01, 3.48, 33.44], [2.02, 3.42, 36.23], [0.01, 4.65, 37.45], [0.0, 6.98, 6.86], [0.0, 9.3, 8.13], [0.0, 9.3, 10.92], [0.0, 6.97, 12.19], [2.01, 8.14, 15.31], [0.0, 6.97, 16.58], [0.0, 6.97, 19.37], [2.01, 8.14, 20.63], [0.0, 6.97, 23.76], [0.0, 9.3, 25.02], [0.0, 9.3, 27.81], [0.0, 6.97, 29.08], [2.01, 8.14, 32.2], [-0.0, 6.99, 33.45], [0.02, 7.02, 36.26], [2.03, 8.17, 37.62], [0.01, 4.29, 50.49], [0.01, 2.2, 50.74], [2.02, 4.29, 48.69], [0.01, 4.29, 48.58], [0.01, 4.29, 46.55], [2.02, 4.29, 46.55], [2.02, 4.44, 44.61], [0.02, 4.54, 44.52], [-0.0, 4.58, 42.44], [2.03, 4.45, 42.53], [2.06, 4.54, 40.64], [0.04, 4.45, 40.46], [0.01, 8.47, 50.49], [0.01, 6.39, 50.74], [2.02, 8.48, 48.69], [0.01, 8.48, 48.58], [0.01, 8.48, 46.55], [2.02, 8.48, 46.55], [1.97, 8.75, 44.61], [-0.02, 8.67, 44.47], [-0.02, 8.54, 42.27], [2.02, 8.68, 42.41], [2.04, 8.38, 40.43], [0.02, 8.58, 40.32], [2.02, 6.38, 50.49], [2.03, 4.29, 50.74], [0.01, 6.39, 48.69], [2.03, 6.39, 48.58], [2.02, 6.39, 46.55], [0.01, 6.39, 46.55], [0.1, 6.71, 44.66], [2.07, 6.57, 44.5], [2.11, 6.59, 42.39], [0.08, 6.57, 42.53], [0.01, 6.48, 40.59], [2.03, 6.46, 40.3], [2.02, 2.2, 50.49], [2.03, 0.11, 50.74], [0.01, 2.2, 48.69], [2.03, 2.2, 48.58], [2.02, 2.2, 46.55], [0.01, 2.2, 46.55], [0.09, 2.53, 44.65], [2.07, 2.34, 44.51], [2.05, 2.22, 42.42], [0.04, 2.43, 42.54], [0.04, 2.38, 40.62], [2.05, 2.5, 40.4], [0.01, 0.11, 50.49], [2.03, 8.48, 50.74], [2.02, 0.11, 48.69], [0.01, 0.11, 48.58], [0.01, 0.11, 46.55], [2.02, 0.11, 46.55], [2.1, 0.23, 44.57], [0.05, 0.32, 44.47], [0.03, 0.38, 42.31], [2.05, 0.19, 42.41], [2.05, 0.56, 40.45], [0.04, 0.35, 40.33]], "relaxed_positions_A": [[0.0, 0.01, 6.86], [0.0, 2.33, 8.13], [0.0, 2.32, 10.92], [0.0, 0.0, 12.19], [2.01, 1.16, 15.31], [0.0, 0.0, 16.58], [0.0, 0.0, 19.37], [2.01, 1.16, 20.63], [0.0, 0.0, 23.76], [0.0, 2.32, 25.02], [0.0, 2.32, 27.81], [0.0, 0.0, 29.08], [2.01, 1.16, 32.2], [4.03, 0.0, 33.47], [-2.0, 10.44, 36.27], [2.02, 1.11, 37.57], [2.02, 3.49, 6.86], [2.02, 5.82, 8.13], [2.01, 5.81, 10.92], [2.01, 3.49, 12.19], [0.0, 4.65, 15.31], [2.01, 3.49, 16.58], [2.01, 3.49, 19.37], [0.0, 4.65, 20.63], [2.01, 3.49, 23.76], [2.01, 5.81, 25.02], [2.01, 5.81, 27.81], [2.01, 3.49, 29.08], [0.0, 4.65, 32.2], [2.01, 3.48, 33.44], [2.02, 3.42, 36.21], [0.01, 4.62, 37.42], [0.0, 6.98, 6.86], [0.0, 9.3, 8.13], [0.0, 9.3, 10.92], [0.0, 6.97, 12.19], [2.01, 8.14, 15.31], [0.0, 6.97, 16.58], [0.0, 6.97, 19.37], [2.01, 8.14, 20.63], [0.0, 6.97, 23.76], [0.0, 9.3, 25.02], [0.0, 9.3, 27.81], [0.0, 6.97, 29.08], [2.01, 8.14, 32.2], [0.0, 6.98, 33.47], [0.01, 7.0, 36.27], [2.03, 8.16, 37.59], [0.01, 4.41, 50.53], [0.01, 2.32, 50.78], [2.03, 4.41, 48.73], [0.01, 4.41, 48.62], [0.01, 4.41, 46.59], [2.02, 4.41, 46.59], [2.03, 4.71, 44.66], [0.01, 4.71, 44.55], [0.01, 4.6, 42.49], [2.03, 4.63, 42.53], [2.03, 4.63, 40.65], [0.01, 4.66, 40.38], [0.01, 8.59, 50.53], [0.01, 6.5, 50.78], [2.03, 8.6, 48.73], [0.01, 8.6, 48.62], [0.01, 8.6, 46.59], [2.02, 8.6, 46.59], [2.03, 8.96, 44.67], [0.01, 8.84, 44.53], [0.01, 8.71, 42.39], [2.03, 8.88, 42.5], [2.03, 8.55, 40.53], [0.01, 8.76, 40.41], [2.02, 6.5, 50.53], [2.03, 4.41, 50.78], [0.01, 6.5, 48.73], [2.03, 6.5, 48.62], [2.02, 6.5, 46.59], [0.01, 6.5, 46.59], [0.02, 6.83, 44.66], [2.03, 6.77, 44.52], [2.03, 6.85, 42.43], [0.02, 6.65, 42.53], [0.01, 6.63, 40.62], [2.03, 6.61, 40.35], [2.02, 2.32, 50.53], [2.03, 0.23, 50.78], [0.01, 2.32, 48.73], [2.03, 2.32, 48.62], [2.02, 2.32, 46.59], [0.01, 2.32, 46.59], [0.02, 2.71, 44.68], [2.03, 2.54, 44.53], [2.03, 2.4, 42.43], [0.02, 2.56, 42.56], [0.01, 2.71, 40.65], [2.03, 2.68, 40.34], [0.01, 0.22, 50.53], [2.03, 8.6, 50.78], [2.03, 0.23, 48.73], [0.01, 0.23, 48.62], [0.01, 0.23, 46.59], [2.02, 0.23, 46.59], [2.03, 0.46, 44.64], [0.02, 0.51, 44.54], [0.01, 0.5, 42.36], [2.03, 0.36, 42.48], [2.02, 0.75, 40.53], [0.01, 0.51, 40.41]], "largest_force_eV_per_A": 0.081}, "notes_on_the_results": {"warnings": ["The Fermi level has reached r²SCAN's own conduction band, whose carriers hold it back, so the barriers are less sure. The edges are read just behind the relaxed atoms.", "A negative barrier's size isn't reliable, since the edges were corrected after the charge had settled, and the k-mesh misses the band's extremum. It means that there is little or no barrier, and that the other is about the gap."]}, "run_times": ["structure search with the learned potential PET-MAD and D3 (108 atoms): 156 s on 16 vCPUs (Intel Xeon).", "r²SCAN+rVV10 potentials and edges of a bulk crystal in our DFT code (8 atoms): 7 s on 16 vCPUs (AMD EPYC).", "HSE06 band edges of a bulk crystal in our DFT code (8 atoms): 10 s on 16 vCPUs (AMD EPYC).", "r²SCAN+rVV10 relaxation of a slab in our DFT code, 4 runs (48 to 108 atoms): 47 to 1,812 s each on 16 vCPUs (AMD EPYC, Intel Xeon).", "r²SCAN+rVV10 single point of a slab in our DFT code, 3 runs (48 to 108 atoms): 105 to 503 s each on 16 vCPUs (Intel Xeon)."]}